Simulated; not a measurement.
{"formula": "La3AlVSe7", "space_group": "P6_3", "property": "orbital make-up of the electronic states", "method": {"name": "r²SCAN+rVV10, with Löwdin's projections of the states", "program": "our DFT code", "known_error": "In our tests on 61 crystals, our DFT code and VASP agreed within 0.05 eV on a centre and 1 point on a share nine times in ten, but another choice of orbitals often changes a share by 10 to 60% of itself, and typically moves a centre by 0.1 eV, or by 0.3 for an early metal's d and 0.7 for a metal's p."}, "notes": ["Our DFT code projects the states on free atoms' orbitals, made orthogonal by Löwdin's method, and our own script averages over energy, so counts and shares are approximate.", "A shell's centre is the mean energy of the middle 80% of its filled states, over all its element's atoms, and its marks are the means around their 10% and 90% points. Its count includes its share of the bonds, so a formally empty shell has one too.", "The shares of the highest filled and the lowest empty state are means over any states that are degenerate with them. Those within 0.3 eV can differ, since a flatter band nearby can outweigh that state.", "The rest of the states lies in shells that aren't named, such as most elements' outer s, or in no orbital, as between the atoms. Most metals' empty p shells aren't projected on, so their neighbours' counts and shares take in part of that weight.", "The d shell of La is wide enough to take in part of the neighbours' states, so its weight in the filled states can be too high.", "The f shell of La is empty in the free atom, so its count is mixed in from other states, and its weight in the filled states depends much on the projection.", "r²SCAN puts the empty f levels of La too low, so their share of the lowest empty states can be too high.", "These states are calculated without spin–orbit coupling, which would split Se 4p.", "The remaining notes are on the crystal's structure and ground state.", "Without a U, the gap in r²SCAN+rVV10 of a compound with moments on an open d shell can be several times too narrow.", "r²SCAN+rVV10 can choose the wrong magnetic order, or give one to a crystal that really has none."], "values": {"filled_shells": {"La 5d": {"electrons_per_atom": 1.8, "centre_eV": null, "lower_mark_eV": null, "upper_mark_eV": -1.7}, "La 4f": {"electrons_per_atom": 0.2, "centre_eV": -2.07, "lower_mark_eV": -3.6, "upper_mark_eV": -0.8}, "Al 3p": {"electrons_per_atom": 1.6, "centre_eV": null, "lower_mark_eV": null, "upper_mark_eV": -2.4}, "V 3d": {"electrons_per_atom": 3.8, "centre_eV": -1.1, "lower_mark_eV": -3.7, "upper_mark_eV": -0.1}, "Se 4p": {"electrons_per_atom": 4.6, "centre_eV": -2.81, "lower_mark_eV": -4.5, "upper_mark_eV": -1.4}}, "shares_within_0.3_eV_of_the_valence_band_top_percent": {"V 3d": 75, "Se 4p": 17, "La 5d": 4, "La 4f": 2, "the rest": 2}, "shares_within_0.3_eV_of_the_conduction_band_bottom_percent": {"La 5d": 45, "V 3d": 26, "La 4f": 17, "Se 4p": 4, "Al 3p": 1, "the rest": 7}, "shares_of_the_highest_filled_state_percent": {"V 3d": 72, "Se 4p": 21, "La 5d": 4, "La 4f": 2, "the rest": 1}, "shares_of_the_lowest_empty_state_percent": {"La 5d": 50, "V 3d": 23, "La 4f": 11, "Se 4p": 5, "Al 3p": 1, "the rest": 10}}, "structure": {"cell": {"a": 10.468, "c": 6.445}, "sites": [["La", "6c", 0.1544, 0.3759, 0], ["Al", "2b", "1/3", "2/3", 0.4177], ["V", "2a", 0, 0, 0.315], ["Se", "2b", "1/3", "2/3", 0.7826], ["Se", "6c", 0.098, 0.2341, 0.5666], ["Se", "6c", 0.0915, 0.5684, 0.2777]], "relaxed_in": "r²SCAN+rVV10", "starting_structure": "a guess, made by putting other elements into another crystal's structure, and relaxing or resizing it with learned potentials"}, "ground_state": {"method": "r²SCAN+rVV10", "program": "our DFT code", "energy_above_hull_meV_per_atom": 0, "magnetic_order": "antiferromagnetic"}, "notes_on_the_results": {"notes": ["Part of La 5d lies far down, among the s bands, which pull its lower mark down to −11.5 eV, and can pull its centre too, which comes out at −3.79 eV, so neither is given as a value.", "Part of Al 3p lies far down, among the s bands, which pull its lower mark down to −12.8 eV, and can pull its centre too, which comes out at −6.31 eV, so neither is given as a value.", "Energies are from the valence-band top, and states are counted down to −12 eV, or −17 for La 5d, Al 3p, V 3d and Se 4p. A shell may have gaps between its marks, so its centre is a mean and needn't be a level. Weight in a distant band can pull a mark far out, and the centre too."]}, "run_times": {"this_property": ["Our DFT code, r²SCAN+rVV10 single point with density of states (24 atoms, 36 k-points, 324-point k-mesh for the density of states, spin-polarised): 5.7 min on 16 vCPUs (AMD EPYC)."]}}